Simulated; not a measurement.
{"reaction": "Rh(CH2CHCH2)(CO) + HCl → RhH(CH2CHCH2)Cl(CO)", "what": "Oxidative addition in the gas: the metal inserts into the Cl–H bond of HCl.", "abbreviations": {"CH2CHCH2": "allyl"}, "about": "One reaction of two uncharged molecules in the gas. The first is a precursor for atomic layer or chemical vapour deposition, a fragment of one or the product of its earlier exchanges, and the other a co-reactant, etchant, by-product or radical that it may meet. Such reactions run where doses overlap, and are only analogues of those on a surface. The reaction was listed by rule, so the same pair may react faster in another way, and its molecules may never have been made. Each is taken as a monomer, though some, such as BH3 and many of Al's, dimerise. Formulas show which atoms are joined, and no multiple bonds.", "method": {"program": "PySCF 2.15.1, in Gaussian basis sets with density fitting. Elements beyond Kr have scalar-relativistic core potentials, and lighter ones no relativity.", "search": "The learned potential OrbMol-v2 searched each molecule's shapes, conformers and spins. It sought the path from random guesses with the bonds half made, and by drawing the free molecules together, and followed each saddle down on both sides. Isomers of one complex are taken to interconvert freely.", "structures": "The lowest few forms of each molecule and the lowest path's saddles were relaxed in ωB97X-D3(BJ), in def2-TZVP with def2-SVP on C and H. So were that path's intermediates, and the reactants' complex and the deepest one where the potential binds them by over 34 kJ/mol, in one whole spin. That functional also gave the harmonic vibrations (by finite differences), the dipoles, the Mayer bond orders and the Hirshfeld charges, whose free atoms are spherical, spin-restricted Hartree–Fock ones.", "energies": "Single points on those structures in def2-TZVPD, with no counterpoise correction. ωB97M-V is the main method, and each molecule has the spin that is lowest in it. Open shells are unrestricted, and so is a singlet saddle, pair's complex or molecule with a partly filled d shell, where ωB97X-D3(BJ) finds that lower. Those states were tested for stability only in that functional, from which the others start. The d⁰ molecules of Cr, Ru and Os were tested too, unless a doubt says otherwise, but are taken as open shells only where all four functionals prefer that by 8 kJ/mol or more, since exact exchange favours it. Other singlet molecules are restricted and untested. r²SCAN has no exact exchange, and usually puts barriers too low. Spin–orbit coupling is left out, but for the levels of free O, OH and halogen atoms, which are from separate first-order PBE0 runs in our DFT code.", "CCSD(T)": "On restricted Hartree–Fock orbitals with a frozen core, in def2-TZVPP, plus MP2's change on going to def2-QZVPP. It isn't extrapolated to a complete basis. Transition metals' outer s and p shells, and the d shells of Ga to Br and In to I, are correlated in these valence bases with no counterpoise correction, which overbinds their saddles and complexes (by up to 26 kJ/mol, or 39%, in a few tests in MP2).", "thermal_terms": "Ideal gases at 1 bar, of rigid rotors with unscaled harmonic vibrations, each in one conformer. The entropy of modes under about 100 cm⁻¹ is damped by Grimme's formula. All the methods share these terms.", "rates": "Transition-state theory from the free reactants over each saddle, with Eckart's tunnelling. That is in series with their meeting, as hard spheres 5 Å across, and with the products' parting, by detailed balance with such a meeting (or for a single product, with its falling apart at kT/h). They're forward rates, in the limit of high pressure, with any complex in a steady state. An error of 10 kJ/mol changes one eightfold at 300 °C. The shared entropies' error can be tenfold too, and isn't in the spread."}, "known_errors": ["Against measurements on small molecules, ωB97M-V missed three of our five marks. Its reaction enthalpies are off by 7 kJ/mol on average (8%) in 27 cases with no transition metal, which passed, and by 20 (24%) in 14 with one, which missed. Its 16 rates of abstraction are off threefold on average, which passed. Its 12 other rates are off twentyfold, and their changes between like cases by 106%, which missed. The worst are its only two of transition metals: Ti(NMe2)4 with NH3 is ten million times too slow, for no known reason, and Fe(CO)4 with H2, which changes spin, 20,000 times too fast. Its 20 activation energies are off by 7 kJ/mol (42%), which missed. In that order CCSD(T), which lacks that Ti case, is off by 6%, 16%, elevenfold, eightfold and 21%. Four more cases have no calculated rate. Nearly all the rates are of silanes and germanes, and none is of Mo, W, Ru, Rh or Ir, nor of an exchange between centres, a silylation, an addition to an oxo or a transfer of O.", "In 47 random cases with a rate, most of them small, a separate search from other random starts gave one over ten times higher in 1 (2%), by 300,000 times, and over ten times lower in 2.", "DFT refines only the potential's lowest saddle for a stage, unless that fails. "], "molecules": {"Rh(CH2CHCH2)(CO)": {"spin": "singlet", "charges_e": ["Rh +0.19"], "dipole_D": 1.87, "symmetry_number": 1}, "HCl": {"spin": "singlet", "reacting_bonds": ["Cl–H 1.28 Å, order 0.99"], "charges_e": ["Cl -0.13"], "dipole_D": 1.26, "symmetry_number": 1}, "RhH(CH2CHCH2)Cl(CO)": {"spin": "singlet", "reacting_bonds": ["Rh–Cl 2.32 Å, order 0.83", "Rh–H 1.49 Å, order 0.94"], "charges_e": ["Rh +0.35"], "dipole_D": 5.54, "symmetry_number": 1}}, "the_parted_bond_in_the_product": "Cl–H 2.91 Å, order 0.00", "reaction_enthalpy_at_298_K_kJ_mol": {"ωB97M-V": -102.0, "PW6B95-D3(BJ)": -91.4, "PBE0-D3(BJ)": -100.0, "r²SCAN-D4": -119.9, "CCSD(T)": -101.2, "range": "28.5 kJ/mol, 28% of their mean size", "signs": "agree"}, "of_which_zero_point_kJ_mol": 9.3, "reaction_entropy_at_298_K_J_mol_K": -142.2, "ωB97M-V_reaction_free_energy_at_1_bar_kJ_mol": {"100 °C": -48.7, "200 °C": -34.3, "300 °C": -19.9, "400 °C": -5.6}, "paths": [{"whole_spin": "singlet", "tries": 296, "path": "The lowest that one search found. A lower one may exist.", "another_search": "Those tries were in two searches, and the other's path is 0.0 powers of ten slower at 300 °C in ωB97M-V.", "stages": [{"no_barrier": "On the potential the free reactants can fall together into the product with no barrier. ωB97X-D3(BJ) single points at 22 places on that approach, from +3 to -116 kJ/mol over those molecules in their lowest spins, show none over 4 kJ/mol, though one between two of them wouldn't show, and that functional and basis tend to bind more than ωB97M-V does."}], "lowest_complexes_found": [{"what": "the reactants' complex", "enthalpy_over_the_free_reactants_at_298_K_kJ_mol": {"ωB97M-V": -55.6, "PW6B95-D3(BJ)": -51.1, "PBE0-D3(BJ)": -57.1, "r²SCAN-D4": -62.6, "range": "11.5 kJ/mol, 20% of their mean size", "signs": "agree"}, "entropy_at_298_K_J_mol_K": -129.2, "parting": ["Cl–H 1.28 Å, order 0.95"], "forming": ["Rh–Cl 2.44 Å, order 0.33", "Rh–H 3.05 Å, order 0.00"], "charge_on_the_first_reactants_atoms_e": -0.17}]}], "rates": {"no_saddle": "The methods enter only by the reaction's free energy, so their agreement says nothing of the rate's error.", "°C": [100, 200, 300, 400], "log10_rate_constant_cm3_per_molecule_and_s": {"hard spheres": [-9.4, -9.3, -9.3, -9.3]}, "ωB97M-V_log10_chance_per_collision": [0.0, 0.0, 0.0, 0.0], "ωB97M-V_limited_at_300_°C_by": "the reactants' meeting, so this is only a ceiling, and the need to line up can make the real rate far lower"}, "doubts": ["A single product has to lose its energy in collisions, so at a reactor's low pressure the rate can be far lower, or the product may fall apart in another way."], "run_times": ["search over shapes, conformers and spins, with the learned potential OrbMol-v2, 3 runs (2 to 13 atoms): 10 to 81 s each on 4 vCPUs (AMD EPYC, Intel Xeon).", "ωB97X-D3(BJ) relaxations and vibrations, and single points in four functionals, in PySCF, 2 runs (11 to 13 atoms): 436 to 668 s each on 8 vCPUs (AMD EPYC).", "ωB97X-D3(BJ) relaxations and vibrations, and single points in four functionals, in PySCF (2 atoms): 8 s on 4 vCPUs (AMD EPYC).", "search for a reaction's path, with the learned potential OrbMol-v2, 2 runs (13 atoms): 314 to 609 s each on 16 vCPUs (AMD EPYC, Intel Xeon).", "ωB97X-D3(BJ) saddle search and vibrations, and single points in four functionals, in PySCF (13 atoms): 1,347 s on 8 vCPUs (AMD EPYC).", "ωB97X-D3(BJ) relaxation of a complex, its vibrations, and single points in four functionals, in PySCF, 2 runs (13 atoms): 539 to 628 s each on 8 vCPUs (AMD EPYC).", "CCSD(T) in a triple-zeta basis, and MP2 in that and a quadruple-zeta one, in PySCF, 3 runs (11 to 13 atoms): 1,303 to 3,032 s each on 16 vCPUs (AMD EPYC).", "ωB97X-D3(BJ) single points along a path, in PySCF (13 atoms): 402 s on 8 vCPUs (AMD EPYC).", "CCSD(T) in a triple-zeta basis, and MP2 in that and a quadruple-zeta one, in PySCF (2 atoms): 4 s on 4 vCPUs (AMD EPYC)."]}